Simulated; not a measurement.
{"formula": "Sn5Po6", "space_group": "C2/m", "property": "electric field gradients and quadrupole couplings", "method": {"name": "r²SCAN+rVV10", "program": "dft", "known_error": "In our tests on 74 crystals, 83 quadrupole couplings of various elements lay typically 10% from the measured ones, and within 25% four times in five, though small ones can be far off."}, "notes": ["The gradients are for atoms at rest. Vzz is the tensor's principal value of largest size. A site's number counts its element's sites in the structure's order.", "Spin–orbit coupling is left out, which can move the gradients at and beside Sn and Po. In our tests it moved some heavy elements' by next to nothing, and Bi's in Bi₂Se₃ by over half.", "We haven't compared a gradient at Po1 and Po2 with measurement, so the known error doesn't cover it.", "The remaining notes are on the crystal's structure and ground state.", "Nearly all the compounds of Po from which the hull is built are copies of like elements' compounds, so a missing competing phase is likelier than usual."], "caution": "Some of these results are doubtful; see the notes after them.", "values": {"sites": {"Sn1": {"Vzz_1e21_V_per_m2": -1.22, "asymmetry": 0.25}, "Sn2": {"Vzz_1e21_V_per_m2": 1.61, "asymmetry": 0.44}, "Sn3": {"Vzz_1e21_V_per_m2": 1.42, "asymmetry": 0.5}, "Po1": {"Vzz_1e21_V_per_m2": -28.8, "asymmetry": 0.28, "Vzz_axis": "towards a neighbouring Sn"}, "Po2": {"Vzz_1e21_V_per_m2": -18.6, "asymmetry": 0.27, "Vzz_axis": "at 16° to its shortest bond (to Sn)"}}}, "structure": {"cell": {"a": 7.64, "b": 13.566, "c": 7.775, "beta": 110.97}, "sites": [["Sn", "2a", 0, 0, 0], ["Sn", "4g", 0, 0.3125, 0], ["Sn", "4h", 0, 0.1557, 0.5], ["Po", "4i", 0.2638, 0, 0.7608], ["Po", "8j", 0.2325, 0.3403, 0.7343]], "relaxed_in": "r²SCAN+rVV10", "starting_structure": "a guess, made by putting other elements into another crystal's structure, with its cell estimated from like compounds, by learned potentials and a fit to DFT's volumes"}, "ground_state": {"method": "r²SCAN+rVV10", "program": "dft", "energy_above_hull_meV_per_atom": 23, "magnetic_order": "none"}, "notes_on_the_results": {"notes": ["At Po1, a coarser mesh of k-points changes the gradient by 5%.", "By Löwdin's projections, Po1's p orbital along the axis of Vzz holds 1.49 electrons, and the two across it 1.34 each on average; Po2's p orbital along the axis of Vzz holds 1.44 electrons, and the two across it 1.34 each on average. These counts move charge from anions to cations, so they compare only between sites with like neighbours, and to about 0.03 electron. In our tests an imbalance of under 0.2 electron followed the gradient poorly.", "At Sn1, Sn2 and Sn3, a coarser mesh of k-points may change the gradient by up to a quarter, or by 0.04 × 10²¹ V/m² where it is small.", "The remaining notes are on the crystal's structure and ground state.", "Spin–orbit coupling takes the ground state's density of states at the Fermi level from 0.60 to 0.43 per eV per atom. So large a change may come from a sharp peak, and is then unreliable."]}, "run_times": {"this_property": ["r²SCAN+rVV10 single point with electric field gradients, 2 runs (11 atoms): 30 s (294 k-points) and 41 s (525 k-points) on 16 vCPUs (Intel Xeon).", "r²SCAN+rVV10 single point (11 atoms, 294 k-points): 33 s on 16 vCPUs (Intel Xeon).", "Together these used 28 vCPU-minutes."]}}